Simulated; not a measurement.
{"series": "Core-level shifts of the host's atoms around a guest on a site of In next to Zn on a site of In in bixbyite In₂O₃", "what_changes": "the guest and the charge, and with them at times the shape or the kind of site", "about": "These values are gathered from the members' own records, and the series may have further members that aren't given here. A pair of members is compared in the methods that have both. The methods disagree on it if two put it in opposite orders, each by more than any stated margin, and it's otherwise too close to tell if one is within that margin. Signs are counted likewise. A percentage is null where the mean size is within the margin. Agreement between methods doesn't show that they're right.", "quantities": [{"quantity": "the O 1s shift of any O that is bonded to H, or else of the defect's own O, or else of the one whose bonds it changes most, or if our count of bonds finds none, of the one within 5.5 Å that has the largest initial-state shift, against its own site in the perfect crystal (or, if it's on none, the mean of the sites), in eV", "methods_and_checks": ["Each is a ΔSCF shift in VASP, with a whole core hole, on r²SCAN's structure in a cell of 160 sites, and is positive for a higher binding energy. A small v is a vacancy. This method missed its lab check: r²SCAN's shifts of hosts' atoms were a mean 56% off those measured for the same bonds at surfaces, at interfaces and in films, mostly too large at charged defects and too small at neutral ones, and its shifts of guests were 89% off. That of Si–H in silicon had the wrong sign, and no metal's line was checked."], "members": [{"member": "Al_In–Zn_In(-1)", "note": "The O is on or near a site of its own, 1.9 Å from the nearest part of the defect, and has 1 Al at 1.92 Å, 2 In at 2.12 to 2.19 Å and 1 Zn at 2.35 Å. The site of In that holds Al is of kind 1 of 2, which has 6 O at 2.18 Å in the perfect crystal. The site of In that holds Zn is of kind 2 of 2, which has 6 O at 2.13 to 2.23 Å in the perfect crystal.", "r²SCAN": -0.85, "HSE06": -0.89, "PBEsol": -0.8}, {"member": "Ga_In–Zn_In(-1)", "note": "The O is on or near a site of its own, 2.0 Å from the nearest part of the defect, and has 1 Ga at 1.99 Å, 2 In at 2.12 to 2.19 Å and 1 Zn at 2.30 Å. The site of In that holds Ga is of kind 1 of 2, which has 6 O at 2.18 Å in the perfect crystal. The site of In that holds Zn is of kind 2 of 2, which has 6 O at 2.13 to 2.23 Å in the perfect crystal.", "r²SCAN": -0.76, "HSE06": -0.79, "PBEsol": -0.7}, {"member": "Ge_In–Zn_In(0)", "note": "The O is on or near a site of its own, 1.9 Å from the nearest part of the defect, and has 1 Ge at 1.88 Å and 2 In at 2.15 to 2.21 Å. The site of In that holds Ge is of kind 1 of 2, which has 6 O at 2.18 Å in the perfect crystal. The site of In that holds Zn is of kind 2 of 2, which has 6 O at 2.13 to 2.23 Å in the perfect crystal. Another O's initial-state shift in r²SCAN is the other way, +0.22 eV against this one's -0.22.", "r²SCAN": -0.15, "HSE06": -0.16, "PBEsol": -0.14}, {"member": "Hf_In–Zn_In(0)", "note": "The O is on or near a site of its own, 2.1 Å from the nearest part of the defect, and has 1 Hf at 2.12 Å, 2 In at 2.13 to 2.19 Å and 1 Zn at 2.24 Å. The site of In that holds Hf is of kind 2 of 2, which has 6 O at 2.13 to 2.23 Å in the perfect crystal. The site of In that holds Zn is of kind 1 of 2, which has 6 O at 2.18 Å in the perfect crystal.", "r²SCAN": -0.1, "HSE06": -0.1, "PBEsol": -0.1}, {"member": "Mg_In–Zn_In(0)", "note": "The O is on or near a site of its own, 2.1 Å from the nearest part of the defect, and has 1 O at 1.52 Å, 1 Mg at 2.05 Å and 2 In at 2.37 to 2.39 Å. The site of In that holds Zn is of kind 2 of 2, which has 6 O at 2.13 to 2.23 Å in the perfect crystal. The site of In that holds Mg is of kind 2 of 2, which has 6 O at 2.13 to 2.23 Å in the perfect crystal. With the hole the lowest empty level lies only 0.04 eV in r²SCAN and 0.03 eV in PBEsol above the highest filled one, at this k-point. So some charge may have fallen towards that hole, or another final state may lie close by, and this shift is less sure.", "r²SCAN": 2.08, "HSE06": 2.21, "PBEsol": 1.91}, {"member": "Mo_In–Zn_In(+2)", "note": "The O is on or near a site of its own, 1.8 Å from the nearest part of the defect, and has 1 Mo at 1.81 Å and 2 In at 2.38 Å. The site of In that holds Zn is of kind 2 of 2, which has 6 O at 2.13 to 2.23 Å in the perfect crystal. The site of In that holds Mo is of kind 2 of 2, which has 6 O at 2.13 to 2.23 Å in the perfect crystal.", "r²SCAN": 1.55, "HSE06": 1.65, "PBEsol": 1.41}, {"member": "Si_In–Zn_In(0)", "note": "The O is on or near a site of its own, 1.7 Å from the nearest part of the defect, and has 1 Si at 1.65 Å and 2 In at 2.33 Å. The site of In that holds Si is of kind 2 of 2, which has 6 O at 2.13 to 2.23 Å in the perfect crystal. The site of In that holds Zn is of kind 2 of 2, which has 6 O at 2.13 to 2.23 Å in the perfect crystal.", "r²SCAN": 0.15, "HSE06": 0.13, "PBEsol": 0.07}, {"member": "Sn_In–Zn_In(0)", "note": "The O is on or near a site of its own, 2.1 Å from the nearest part of the defect, and has 1 Sn at 2.05 Å, 2 In at 2.13 to 2.21 Å and 1 Zn at 2.41 Å. The site of In that holds Zn is of kind 2 of 2, which has 6 O at 2.13 to 2.23 Å in the perfect crystal. The site of In that holds Sn is of kind 1 of 2, which has 6 O at 2.18 Å in the perfect crystal. Another O's initial-state shift in r²SCAN is the other way, +0.31 eV against this one's -0.09.", "r²SCAN": -0.05, "HSE06": -0.07, "PBEsol": -0.06}, {"member": "Ti_In–Zn_In(0)", "note": "The O is on or near a site of its own, 1.9 Å from the nearest part of the defect, and has 1 Ti at 1.86 Å and 2 In at 2.15 to 2.26 Å. The site of In that holds Ti is of kind 1 of 2, which has 6 O at 2.18 Å in the perfect crystal. The site of In that holds Zn is of kind 2 of 2, which has 6 O at 2.13 to 2.23 Å in the perfect crystal.", "r²SCAN": -0.19, "HSE06": -0.18, "PBEsol": -0.21}, {"member": "W_In–Zn_In(+2)", "note": "The O is on or near a site of its own, 1.8 Å from the nearest part of the defect, and has 1 W at 1.83 Å and 2 In at 2.37 Å. The site of In that holds W is of kind 2 of 2, which has 6 O at 2.13 to 2.23 Å in the perfect crystal. The site of In that holds Zn is of kind 2 of 2, which has 6 O at 2.13 to 2.23 Å in the perfect crystal.", "r²SCAN": 1.57, "HSE06": 1.63, "PBEsol": 1.43}, {"member": "Zn_In–Zn_In(0)", "note": "The O is on or near a site of its own, 2.1 Å from the nearest part of the defect, and has 1 O at 1.52 Å, 1 Zn at 2.06 Å and 2 In at 2.43 to 2.45 Å. The site of In that holds Zn is of kind 2 of 2, which has 6 O at 2.13 to 2.23 Å in the perfect crystal. The site of In that holds Zn is of kind 2 of 2, which has 6 O at 2.13 to 2.23 Å in the perfect crystal. With the hole the lowest empty level lies only 0.12 eV in r²SCAN and 0.05 eV in PBEsol above the highest filled one, at this k-point. So some charge may have fallen towards that hole, or another final state may lie close by, and this shift is less sure.", "r²SCAN": 2.02, "HSE06": 2.14, "PBEsol": 1.88}], "agreement": {"margin": 0.1, "all methods": {"on_each_member's_sign": {"agree": 8, "disagree": 0, "too_close_to_tell": 3}, "on_each_pair's_order": {"agree": 47, "disagree": 0, "too_close_to_tell": 8}}, "HSE06 against r²SCAN": {"on_each_member's_sign": {"agree": 9, "disagree": 0, "too_close_to_tell": 2}, "on_each_pair's_order": {"agree": 47, "disagree": 0, "too_close_to_tell": 8}, "mean_difference": 0.0273, "mean_absolute_difference_as_percent_of_the_mean_size": 5.7, "mean_absolute_difference_in_changes_between_members_as_percent_of_their_mean_size": 5.7}, "PBEsol against r²SCAN": {"on_each_member's_sign": {"agree": 8, "disagree": 0, "too_close_to_tell": 3}, "on_each_pair's_order": {"agree": 47, "disagree": 0, "too_close_to_tell": 8}, "mean_difference": -0.0527, "mean_absolute_difference_as_percent_of_the_mean_size": 8.7, "mean_absolute_difference_in_changes_between_members_as_percent_of_their_mean_size": 7.8}}}]}